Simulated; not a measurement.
{"formula": "Ag2B2SeS3", "space_group": "C2", "property": "Bader charges", "method": {"name": "r²SCAN, with Bader's analysis of the density", "program": "our DFT code", "known_error": "In our tests on over 100 crystals, our DFT code's and VASP's mean charges of an element differed by 0.01 e in the median, and by about 0.3 e at most, in perchlorates, where our DFT code's match a calculation with all the electrons."}, "notes": ["A Bader charge is not an oxidation state: in a salt it's usually smaller, and in an alloy it also counts how the atoms share the space.", "Our own script averages the atoms' charges, and gives any maximum of the density on a bond between two like atoms of a non-metal or metalloid to those atoms.", "The remaining notes are on the crystal's structure and ground state.", "r²SCAN puts Cu's and Ag's filled d levels too high, so such a compound's gap is typically 0.6 to 1.1 eV too narrow, and can close."], "structure": {"cell": {"a": 10.075, "b": 5.472, "c": 5.699, "beta": 121.21}, "sites": [["Ag", "4c", 0.1391, 0, 0.8991], ["B", "4c", 0.1289, 0.463, 0.3893], ["Se", "2a", 0, 0.6348, 0], ["S", "2b", 0, 0.296, 0.5], ["S", "4c", 0.2593, 0.2235, 0.3529]], "relaxed_in": "r²SCAN", "starting_structure": "a guess, made by putting other elements into a known structure and scaling its cell"}, "values": {"mean_charges_e": {"Ag": 0.44, "B": 1.42, "Se": -0.58, "S": -1.04}, "mean_basin_volumes_Å3": {"Ag": 18.9, "B": 4.6, "Se": 23.4, "S": 21.3}}, "ground_state": {"method": "r²SCAN", "program": "our DFT code", "energy_above_hull_meV_per_atom": 83, "magnetic_order": "none"}, "run_times": {"this_property": ["Our DFT code, r²SCAN single point with Bader charges (8 atoms, 300 k-points): 21 s on 4 vCPUs (AMD EPYC)."]}}